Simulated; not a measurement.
{"series": "Adsorption of Hhfac on α-Al₂O₃(0001)", "what_changes": "how the surface is ended", "about": "These values are gathered from the members' own records, and the series may have further members that aren't given here. A pair of members is compared in the methods that have both. The methods disagree on it if two put it in opposite orders, each by more than any stated margin, and it's otherwise too close to tell if one is within that margin. Signs are counted likewise. A percentage is null where the mean size is within the margin. Agreement between methods doesn't show that they're right.", "quantities": [{"quantity": "adsorption energy, in eV", "methods_and_checks": ["Plane-wave PAW DFT, with one adsorbate in a periodic slab's cell. A learned potential proposed the poses, r²SCAN+rVV10 relaxed the best, and the other functionals took its lowest structure, which they relaxed again on metals and left as it was elsewhere, so another form may be lower in them. Each value is for the lowest structure found in which the adsorbate stays whole, counted from the clean slab and the free adsorbate, and is negative for binding. A member that reacted in every start, or in effect in its lowest structure, is missing. Reactions weren't searched for and no barrier was calculated, so a member with no remark on a lower product may be only metastable too. Members can also differ in their cell, as each one's coverage shows, and unlike surfaces in their slab's thickness and in how fully they're ended."], "members": [{"member": "bare α-Al₂O₃(0001)", "note": "0.7 per nm²; O bonded to the surface's Al at 1.81 Å, with 1 Al–O bond of the slab opened; the search also met a lower product of a reaction, at -3.04 eV in r²SCAN+rVV10; its class is unchecked against measurements", "r²SCAN+rVV10": -1.72, "rev-vdW-DF2": -1.35, "RPBE-D3": -1.01, "HSE06-D3": -1.56, "ωB97M-V": -1.81}, {"member": "fluorinated α-Al₂O₃(0001), with 15.3 bridging F per nm²", "note": "0.7 per nm²; no bond to the surface; its class is unchecked against measurements", "r²SCAN+rVV10": -0.57, "rev-vdW-DF2": -0.42, "RPBE-D3": -0.37, "HSE06-D3": -0.49, "ωB97M-V": -0.56}, {"member": "hydroxylated α-Al₂O₃(0001), with 15.3 bridging OH per nm²", "note": "0.7 per nm²; hydrogen-bonded; the search also met a lower product of a reaction, at -1.24 eV in r²SCAN+rVV10; its class is unchecked against measurements", "r²SCAN+rVV10": -0.87, "rev-vdW-DF2": -0.69, "RPBE-D3": -0.68, "HSE06-D3": -0.75, "ωB97M-V": -0.89}], "agreement": {"margin": 0.05, "all methods": {"on_each_member's_sign": {"agree": 3, "disagree": 0}, "on_each_pair's_order": {"agree": 3, "disagree": 0}}, "rev-vdW-DF2 against r²SCAN+rVV10": {"on_each_member's_sign": {"agree": 3, "disagree": 0}, "on_each_pair's_order": {"agree": 3, "disagree": 0}, "mean_difference": 0.233, "mean_absolute_difference_as_percent_of_the_mean_size": 22.2, "mean_absolute_difference_in_changes_between_members_as_percent_of_their_mean_size": 19.1}, "RPBE-D3 against r²SCAN+rVV10": {"on_each_member's_sign": {"agree": 3, "disagree": 0}, "on_each_pair's_order": {"agree": 3, "disagree": 0}, "mean_difference": 0.367, "mean_absolute_difference_as_percent_of_the_mean_size": 34.8, "mean_absolute_difference_in_changes_between_members_as_percent_of_their_mean_size": 45.2}, "HSE06-D3 against r²SCAN+rVV10": {"on_each_member's_sign": {"agree": 3, "disagree": 0}, "on_each_pair's_order": {"agree": 3, "disagree": 0}, "mean_difference": 0.12, "mean_absolute_difference_as_percent_of_the_mean_size": 11.4, "mean_absolute_difference_in_changes_between_members_as_percent_of_their_mean_size": 7.0}, "ωB97M-V against r²SCAN+rVV10": {"on_each_member's_sign": {"agree": 3, "disagree": 0}, "on_each_pair's_order": {"agree": 3, "disagree": 0}, "mean_difference": -0.0333, "mean_absolute_difference_as_percent_of_the_mean_size": 3.8, "mean_absolute_difference_in_changes_between_members_as_percent_of_their_mean_size": 8.7}}}]}